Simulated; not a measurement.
{"reaction": "MoCp2 + GeH4 → MoH(GeH3)Cp2", "what": "Oxidative addition in the gas: the metal inserts into the Ge–H bond of GeH4.", "abbreviations": {"Cp": "cyclopentadienyl, C5H5"}, "about": "One reaction of two uncharged molecules in the gas. The first is a precursor for atomic layer or chemical vapour deposition, a fragment of one or the product of its earlier exchanges, and the other a co-reactant, etchant, by-product or radical that it may meet. Such reactions run where doses overlap, and are only analogues of those on a surface. The reaction was listed by rule, so the same pair may react faster in another way, and its molecules may never have been made. Each is taken as a monomer, though some, such as BH3 and many of Al's, dimerise. Formulas show which atoms are joined, and no multiple bonds.", "method": {"program": "PySCF 2.15.1, in Gaussian basis sets with density fitting. Elements beyond Kr have scalar-relativistic core potentials, and lighter ones no relativity.", "search": "The learned potential OrbMol-v2 searched each molecule's shapes, conformers and spins. It sought the path from random guesses with the bonds half made, and by drawing the free molecules together, and followed each saddle down on both sides. Isomers of one complex are taken to interconvert freely.", "structures": "The lowest few forms of each molecule and the lowest path's saddles were relaxed in ωB97X-D3(BJ), in def2-TZVP with def2-SVP on C and H. So were that path's intermediates, and the reactants' complex and the deepest one where the potential binds them by over 34 kJ/mol, in one whole spin. That functional also gave the harmonic vibrations (by finite differences), the dipoles, the Mayer bond orders and the Hirshfeld charges, whose free atoms are spherical, spin-restricted Hartree–Fock ones.", "energies": "Single points on those structures in def2-TZVPD, with no counterpoise correction. ωB97M-V is the main method, and each molecule has the spin that is lowest in it. Open shells are unrestricted, and so is a singlet saddle, pair's complex or molecule with a partly filled d shell, where ωB97X-D3(BJ) finds that lower. Those states were tested for stability only in that functional, from which the others start. The d⁰ molecules of Cr, Ru and Os were tested too, unless a doubt says otherwise, but are taken as open shells only where all four functionals prefer that by 8 kJ/mol or more, since exact exchange favours it. Other singlet molecules are restricted and untested. r²SCAN has no exact exchange, and usually puts barriers too low. Spin–orbit coupling is left out, but for the levels of free O, OH and halogen atoms, which are from separate first-order PBE0 runs in our DFT code.", "thermal_terms": "Ideal gases at 1 bar, of rigid rotors with unscaled harmonic vibrations, each in one conformer. The entropy of modes under about 100 cm⁻¹ is damped by Grimme's formula. All the methods share these terms.", "rates": "Transition-state theory from the free reactants over each saddle, with Eckart's tunnelling. That is in series with their meeting, as hard spheres 5 Å across, and with the products' parting, by detailed balance with such a meeting (or for a single product, with its falling apart at kT/h). They're forward rates, in the limit of high pressure, with any complex in a steady state. An error of 10 kJ/mol changes one eightfold at 300 °C. The shared entropies' error can be tenfold too, and isn't in the spread."}, "known_errors": ["Against measurements on small molecules, ωB97M-V missed three of our five marks. Its reaction enthalpies are off by 7 kJ/mol on average (8%) in 27 cases with no transition metal, which passed, and by 20 (24%) in 14 with one, which missed. Its 16 rates of abstraction are off threefold on average, which passed. Its 12 other rates are off twentyfold, and their changes between like cases by 106%, which missed. The worst are its only two of transition metals: Ti(NMe2)4 with NH3 is ten million times too slow, for no known reason, and Fe(CO)4 with H2, which changes spin, 20,000 times too fast. Its 20 activation energies are off by 7 kJ/mol (42%), which missed. In that order CCSD(T), which lacks that Ti case, is off by 6%, 16%, elevenfold, eightfold and 21%. Four more cases have no calculated rate. Nearly all the rates are of silanes and germanes, and none is of Mo, W, Ru, Rh or Ir, nor of an exchange between centres, a silylation, an addition to an oxo or a transfer of O.", "In 47 random cases with a rate, most of them small, a separate search from other random starts gave one over ten times higher in 1 (2%), by 300,000 times, and over ten times lower in 2.", "DFT refines only the potential's lowest saddle for a stage, unless that fails. "], "molecules": {"MoCp2": {"spin": "triplet", "other_spins_over_it_kJ_mol": {"singlet, as one determinant that mixes spins (⟨S²⟩ is 0.99 in ωB97M-V), so the pure spin's gap can be twice this": {"ωB97M-V": 22.6, "PW6B95-D3(BJ)": 20.4, "PBE0-D3(BJ)": 22.7, "r²SCAN-D4": 25.3}}, "charges_e": ["Mo +0.36"], "dipole_D": 0.05, "symmetry_number": 10}, "GeH4": {"spin": "singlet", "reacting_bonds": ["Ge–H 1.53 Å, order 0.96"], "charges_e": ["Ge +0.24"], "dipole_D": 0.0, "symmetry_number": 12}, "MoH(GeH3)Cp2": {"spin": "singlet", "reacting_bonds": ["Mo–Ge 2.56 Å, order 0.89", "Mo–H 1.68 Å, order 0.81"], "charges_e": ["Mo +0.33"], "dipole_D": 3.7, "symmetry_number": 1}}, "the_parted_bond_in_the_product": "Ge–H 2.49 Å, order 0.03", "reaction_enthalpy_at_298_K_kJ_mol": {"ωB97M-V": -140.1, "PW6B95-D3(BJ)": -153.4, "PBE0-D3(BJ)": -151.2, "r²SCAN-D4": -149.9, "range": "13.3 kJ/mol, 9% of their mean size", "signs": "agree"}, "of_which_zero_point_kJ_mol": 16.3, "reaction_entropy_at_298_K_J_mol_K": -169.6, "ωB97M-V_reaction_free_energy_at_1_bar_kJ_mol": {"100 °C": -77.1, "200 °C": -60.6, "300 °C": -44.4, "400 °C": -28.5}, "paths": [{"whole_spin": "singlet", "tries": 76, "path": "The lowest found. A lower one may exist.", "stages": [{"saddle_between": "the reactants' complex and the product, by descents in DFT", "imaginary_mode_cm-1": "226i", "enthalpy_over_the_free_reactants_at_298_K_kJ_mol": {"ωB97M-V": 31.6, "PW6B95-D3(BJ)": 21.1, "PBE0-D3(BJ)": 24.8, "r²SCAN-D4": 27.5, "range": "10.5 kJ/mol, 40% of their mean size", "signs": "agree"}, "of_which_zero_point_kJ_mol": 4.2, "entropy_at_298_K_J_mol_K": -130.9, "parting": ["Ge–H 1.55 Å, order 0.85"], "forming": ["Mo–Ge 3.58 Å, order 0.12", "Mo–H 2.40 Å, order 0.10"], "charge_on_the_first_reactants_atoms_e": 0.01, "spin_on_them": 0.08, "structure_Å": "Mo 0.00 0.00 0.00; C -0.89 1.68 -1.15; H -1.48 1.54 -2.06; C -1.39 1.73 0.20; H -2.43 1.60 0.50; C -0.30 2.02 1.07; H -0.35 2.13 2.15; C 0.87 2.16 0.27; H 1.87 2.37 0.65; C 0.52 1.94 -1.09; H 1.19 2.01 -1.95; C -1.07 -1.72 -0.92; H -1.64 -1.64 -1.85; C -1.57 -1.52 0.41; H -2.59 -1.25 0.67; C -0.51 -1.81 1.33; H -0.58 -1.77 2.42; C 0.63 -2.18 0.58; H 1.60 -2.44 1.00; C 0.31 -2.12 -0.81; H 0.97 -2.37 -1.63; Ge 3.52 -0.27 -0.60; H 4.86 -0.14 0.16; H 3.45 -1.67 -1.24; H 2.36 -0.09 0.41; H 3.47 0.81 -1.68"}]}, {"whole_spin": "triplet", "tries": 208, "path": "The lowest found. A lower one may exist.", "stages": [{"saddle_between": "the reactants' complex and the product, by descents in DFT", "imaginary_mode_cm-1": "199i", "enthalpy_over_the_free_reactants_at_298_K_kJ_mol": {"ωB97M-V": 47.9, "PW6B95-D3(BJ)": 35.5, "PBE0-D3(BJ)": 33.5, "r²SCAN-D4": 30.5, "range": "17.4 kJ/mol, 47% of their mean size", "signs": "agree"}, "of_which_zero_point_kJ_mol": 5.6, "entropy_at_298_K_J_mol_K": -142.8, "parting": ["Ge–H 1.67 Å, order 0.56"], "forming": ["Mo–Ge 2.82 Å, order 0.45", "Mo–H 1.93 Å, order 0.37"], "charge_on_the_first_reactants_atoms_e": 0.13, "spin_on_them": 1.86, "structure_Å": "Mo 0.00 0.00 0.00; C 0.21 1.41 -1.75; H 0.08 1.07 -2.78; C -0.82 1.89 -0.88; H -1.87 1.99 -1.14; C -0.21 2.26 0.36; H -0.71 2.74 1.20; C 1.20 2.02 0.25; H 1.94 2.19 1.02; C 1.45 1.48 -1.04; H 2.42 1.17 -1.42; C -1.54 -1.53 -0.66; H -2.44 -1.20 -1.16; C -1.41 -1.86 0.73; H -2.20 -1.77 1.48; C -0.12 -2.40 0.95; H 0.29 -2.71 1.91; C 0.60 -2.32 -0.28; H 1.63 -2.64 -0.43; C -0.29 -1.85 -1.29; H -0.07 -1.77 -2.35; Ge -0.25 0.30 2.79; H 0.41 1.54 3.44; H 0.93 -0.13 1.69; H -0.16 -0.88 3.78; H -1.75 0.64 2.68"}], "lowest_complexes_found": [{"what": "the reactants' complex", "enthalpy_over_the_free_reactants_at_298_K_kJ_mol": {"ωB97M-V": -9.9, "PW6B95-D3(BJ)": -12.6, "PBE0-D3(BJ)": -11.1, "r²SCAN-D4": -8.7, "range": "3.9 kJ/mol, 37% of their mean size", "signs": "agree"}, "entropy_at_298_K_J_mol_K": -93.7, "parting": ["Ge–H 1.53 Å, order 0.96"], "forming": ["Mo–Ge 4.28 Å, order 0.03", "Mo–H 3.85 Å, order 0.00"], "charge_on_the_first_reactants_atoms_e": 0.0, "spin_on_them": 1.98}]}], "rates": {"whole_spin": "singlet", "°C": [100, 200, 300, 400], "log10_rate_constant_cm3_per_molecule_and_s": {"ωB97M-V": [-17.7, -16.6, -15.9, -15.4], "PW6B95-D3(BJ)": [-16.2, -15.5, -14.9, -14.6], "PBE0-D3(BJ)": [-16.8, -15.9, -15.3, -14.8], "r²SCAN-D4": [-17.1, -16.2, -15.5, -15.0], "range": [1.5, 1.1, 1.0, 0.8]}, "ωB97M-V_log10_chance_per_collision": [-8.2, -7.2, -6.5, -6.0], "ωB97M-V_limited_at_300_°C_by": "a saddle", "ωB97M-V_tunnelling_factor_at_the_highest_saddle": [1.0, 1.0, 1.0, 1.0]}, "doubts": ["A single product has to lose its energy in collisions, so at a reactor's low pressure the rate can be far lower, or the product may fall apart in another way.", "Some of these results are doubtful; see the notes after them."], "notes_on_the_results": {"doubts": ["The singlet saddle mixes spins (⟨S²⟩ is 0.90 in ωB97M-V, for 0), so one determinant describes it poorly, and nothing was projected out.", "The rate is the singlet path's, which the reactants in their lowest spins can reach only by a change of spin. That crossing wasn't calculated, and can make it far slower.", "The triplet path, which the reactants enter with no crossing, gives a log10 rate constant of -17.8 at 300 °C in ωB97M-V, which is what would remain if they never crossed on the way in."]}, "run_times": ["search over shapes, conformers and spins, with the learned potential OrbMol-v2, 2 runs (5 to 21 atoms): 10 to 271 s each on 4 vCPUs (AMD EPYC, Intel Xeon).", "ωB97X-D3(BJ) relaxations and vibrations, and single points in four functionals, in PySCF (21 atoms): 5,452 s on 8 vCPUs (AMD EPYC).", "ωB97X-D3(BJ) relaxations and vibrations, and single points in four functionals, in PySCF (5 atoms): 24 s on 4 vCPUs (AMD EPYC).", "search over shapes, conformers and spins, with the learned potential OrbMol-v2 (26 atoms): 203 s on 16 vCPUs (Intel Xeon).", "ωB97X-D3(BJ) relaxations and vibrations, and single points in four functionals, in PySCF (26 atoms): 2,642 s on 16 vCPUs (AMD EPYC).", "search for a reaction's path, with the learned potential OrbMol-v2, 3 runs (26 atoms): 1,274 to 1,942 s each on 16 vCPUs (AMD EPYC).", "ωB97X-D3(BJ) single points along a path, and a saddle search from its top, in PySCF (26 atoms): 17,076 s on 16 vCPUs (AMD EPYC).", "ωB97X-D3(BJ) saddle search and vibrations, and single points in four functionals, in PySCF (26 atoms): 11,102 s on 16 vCPUs (AMD EPYC).", "ωB97X-D3(BJ) relaxation of a complex, its vibrations, and single points in four functionals, in PySCF (26 atoms): 8,196 s on 16 vCPUs (AMD EPYC)."]}